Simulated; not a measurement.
{"material": "P-6m2 NbN(10-10) on F-43m ErNiSb(110)", "family": "metals on semiconductors and insulators", "design": {"substrate": "ErNiSb", "film": "NbN P-6m2", "fit": 1}, "method": "One abrupt interface between two stoichiometric slabs in vacuum, at 0 K, with the film strained to the substrate. Indices are on the axes of each space group's standard setting. Each crystal was relaxed beforehand in r²SCAN+rVV10 in VASP. The learned potential PET-MAD ranked its faces and endings, and with D3 chose the arrangement, and but for magnetic metals and some other magnets set the film's thinning and inner displacements and each slab's far face, which DFT holds as they are. r²SCAN+rVV10 in our DFT code (PAW, 480 eV, dipole correction) relaxed up to 6 Å on each side of the interface, and the same atoms of each slab alone, for up to three pairs of endings. The values are those of the pair with the highest work of separation less the cost of its two cuts, which is the potential's less what the bare slabs gain in DFT. Band edges are those of the unstrained bulk crystals in HSE06, plus any spin–orbit shift from r²SCAN in VASP, lined up by the atoms' potentials in each slab's middle, and followed to the interface along any field there.", "check_against_measurements": {"summary": "The barriers were compared with published measurements on 249 pairs, whatever face was measured and with a pair's two barriers related by its measured gap, and were 0.45 eV off for electrons and 0.53 for holes (root mean square), with the largest misses on wide gaps. Their differences between two substrates under one metal beat predicting none, though for electrons only narrowly without the gaps of over 5 eV, but those between two metals on one substrate didn't: they were 0.44 eV off against 0.38, though 70% of those measured at 0.2 eV or more had the right sign. The works were compared with those of 62 pairs, mostly from liquid drops on ceramics or glass and then raised by 28% (the median by which the solid metals' calculated surface energies exceed their liquids' measured surface tensions), and were 0.76 J/m² too high on average, most of all on nitrides, SiC and diamond, and their differences were worse than predicting none (1.04 against 0.54 J/m²). The dipole is unchecked. Where two metals' barriers were calculated to differ by 0.65 eV or more, the measured difference was typically a third of that, so a ranking of metals is the calculation's, and may not hold in real contacts. The 25 electron barriers that were calculated at 0.6 eV or less, with 1.5 eV or more for holes, were 0.5 eV too low on average. About a fifth of the library was added after this comparison: most of its magnets, ordered alloys and semimetals, every crystal of over 24 atoms, and those with Pr, Nd or a noble gas. Eleven electron barriers with those metals, seven of them Cr's, were then 0.77 eV off, or 0.43 without Cr on BN, which was 2.2 eV too low. Three more were stopped unfinished.", "properties": {"electron barrier": {"bar": "missed, with an error in a change of substrate of 0.63 eV, against a bar of 0.40 and 1.31 for predicting no change", "least_change_taken_as_resolved": "0.65 eV"}, "hole barrier": {"bar": "missed, with an error in a change of substrate of 0.80 eV, against a bar of 0.40 and 1.71 for predicting no change", "least_change_taken_as_resolved": "0.8 eV"}}, "failed": {"a barrier's change between two metals on one substrate": "an error of 0.44 eV, against a bar of 0.40 and 0.38 for predicting no change", "work of separation": "an error in a change of 1.04 J/m², against a bar of 0.45 and 0.54 for predicting no change"}}, "warnings": ["The 4f electrons of Er are held in the core, as for a trivalent atom, by pslibrary's PAW files with an added f projector that was set by agreement with VASP.", "Nothing tests how far the two crystals would react in time, or whether this interface could be grown. Other faces, endings or oxygen contents can give very different values."], "caution": "Some of these results are doubtful; see the notes after them.", "substrate": {"formula": "ErNiSb", "space_group": "F-43m", "lattice_lengths_A": [6.252, 6.252, 6.252], "face": "(110)", "cells_in_the_ending": 1, "outer_planes_before_relaxing": "ErNiSb, ErNiSb at 2.2 Å", "on_the_relaxed_bare_face": "each element's outermost atom lies at a depth of 0.0 Å for Sb, 0.1 Å for Er and 0.3 Å for Ni", "hse06_gap_eV": 0.4, "r2scan_rvv10_gap_without_spin_orbit_coupling_eV": 0.38, "spin_orbit_coupling_included": true, "bare_ionisation_energy_eV": 3.89, "bare_electron_affinity_eV": 3.5}, "film": {"formula": "NbN", "space_group": "P-6m2", "lattice_lengths_A": [2.948, 2.948, 2.873], "face": "(10-10)", "cells_in_the_ending": 1, "outer_planes_before_relaxing": "N, Nb at 0.9 Å, N at 2.6 Å", "on_the_relaxed_bare_face": "each element's outermost atom lies at a depth of 0.0 Å for N and 0.6 Å for Nb", "note": "The lattice lengths are the unstrained crystal's, and the bare levels the strained film's.", "bare_work_function_eV": 5.64}, "fit": "10 cells of NbN(10-10) on 3 of ErNiSb(110), with [1-216] along [001], in 82.9 Å² and 190 atoms; the film is strained by +1.4% and −3.4% in the plane and +0.6% along its normal", "values": {"electron_barrier_eV": 0.21, "hole_barrier_eV": 0.19, "work_of_separation_J_per_m2": 1.68, "shortest_distance_across_A": 1.93, "interface_dipole_eV": 1.93}, "standard_errors": {}, "definitions": {"electron_barrier_eV": "The substrate's conduction edge less the Fermi level.", "hole_barrier_eV": "The Fermi level less the substrate's valence edge.", "work_of_separation_J_per_m2": "The energy to part the interface into two relaxed slabs, with the film still strained.", "shortest_distance_across_A": "The shortest distance between an atom of the substrate and one of the film.", "interface_dipole_eV": "How far joining raises the film's levels against the substrate's, from where a common vacuum level puts them."}, "search": ["the learned potential PET-MAD, with D3's dispersion, relaxed 32 placings, and has a work of separation of 1.85 J/m² for this one", "ErNiSb ends, before relaxing and in one cell of its face, in ErNiSb, ErNiSb at 2.2 Å", "NbN ends, before relaxing and in one cell of its face, in N, Nb at 0.9 Å, N at 2.6 Å", "the potential has no spin, and was given Y in place of Er"], "other_endings": [], "bonding": "shortest distance across 1.93 Å (N–Ni, the film's atom first); contacts within 1.17 times their covalent radii and 0.7 Å of both atoms' shortest: N–Ni 3.6 per nm² at 1.93–2.20 Å, N–Sb 1.2 per nm² at 2.21 Å, N–Er 6.0 per nm² at 2.25–2.55 Å, Nb–Ni 2.4 per nm² at 2.60–3.05 Å, Nb–Sb 2.4 per nm² at 3.06–3.23 Å, Nb–Er 1.2 per nm² at 3.10 Å", "structure": {"cell_A": [[0.0, 6.252, 0.0], [-13.262, 0.0, 0.0], [0.0, 0.0, 48.0]], "symbols": "Er Ni Sb Er Ni Sb Er Ni Sb Er Ni Sb Er Ni Sb Er Ni Sb Er Ni Sb Er Ni Sb Er Ni Sb Er Ni Sb Er Ni Sb Er Ni Sb Er Ni Sb Er Ni Sb Er Ni Sb Er Ni Sb Er Ni Sb Er Ni Sb Er Ni Sb Er Ni Sb Er Ni Sb Er Ni Sb Er Ni Sb Er Ni Sb Er Ni Sb Er Ni Sb Er Ni Sb Er Ni Sb Er Ni Sb Er Ni Sb Nb N Nb N Nb N Nb N Nb N Nb N Nb N Nb N Nb N Nb N Nb N Nb N Nb N Nb N Nb N Nb N Nb N Nb N Nb N Nb N Nb N Nb N Nb N Nb N Nb N Nb N Nb N Nb N Nb N Nb N Nb N Nb N Nb N Nb N Nb N Nb N Nb N Nb N Nb N Nb N Nb N Nb N Nb N Nb N Nb N Nb N Nb N Nb N Nb N Nb N", "substrate_atoms": 90, "positions_from_the_learned_potential_A": [[-6.63, 3.18, 7.33], [-8.84, 1.49, 7.53], [-6.63, 0.06, 7.27], [-8.84, 0.0, 9.6], [-6.63, 4.66, 9.6], [-8.84, 3.14, 9.58], [-6.63, 3.13, 11.84], [-8.84, 1.56, 11.84], [-6.63, 0.0, 11.84], [-8.84, 6.25, 14.05], [-6.63, 4.69, 14.05], [-8.84, 3.13, 14.05], [-6.63, 3.13, 16.26], [-8.84, 1.56, 16.26], [-6.63, 0.0, 16.26], [-8.84, 0.0, 18.47], [-6.63, 4.69, 18.47], [-8.84, 3.13, 18.47], [-6.63, 3.13, 20.68], [-8.84, 1.56, 20.68], [-6.63, 0.0, 20.68], [-8.82, 6.25, 22.91], [-6.62, 4.68, 22.93], [-8.82, 3.12, 22.93], [-6.62, 3.22, 25.25], [-8.82, 1.56, 25.13], [-6.65, 0.05, 25.21], [-9.04, 6.02, 27.48], [-6.7, 4.21, 28.16], [-8.84, 2.9, 27.32], [-2.21, 3.18, 7.33], [-4.42, 1.49, 7.53], [-2.21, 0.06, 7.27], [-4.42, 0.0, 9.6], [-2.21, 4.66, 9.6], [-4.42, 3.14, 9.58], [-2.21, 3.13, 11.84], [-4.42, 1.56, 11.84], [-2.21, 0.0, 11.84], [-4.42, 6.25, 14.05], [-2.21, 4.69, 14.05], [-4.42, 3.13, 14.05], [-2.21, 3.13, 16.26], [-4.42, 1.56, 16.26], [-2.21, 0.0, 16.26], [-4.42, 0.0, 18.47], [-2.21, 4.69, 18.47], [-4.42, 3.13, 18.47], [-2.21, 3.13, 20.68], [-4.42, 1.56, 20.68], [-2.21, 0.0, 20.68], [-4.42, 6.25, 22.94], [-2.22, 4.68, 22.9], [-4.44, 3.12, 22.94], [-2.28, 3.21, 25.21], [-4.44, 1.47, 25.23], [-2.17, 0.07, 25.15], [-4.17, 5.85, 27.58], [-2.24, 3.77, 28.05], [-4.47, 2.79, 27.46], [-11.05, 3.18, 7.33], [-0.0, 1.49, 7.53], [-11.05, 0.06, 7.27], [-13.26, 0.0, 9.6], [-11.05, 4.66, 9.6], [-0.0, 3.14, 9.58], [-11.05, 3.13, 11.84], [0.0, 1.56, 11.84], [-11.05, 0.0, 11.84], [-13.26, 6.25, 14.05], [-11.05, 4.69, 14.05], [0.0, 3.13, 14.05], [-11.05, 3.13, 16.26], [0.0, 1.56, 16.26], [-11.05, 0.0, 16.26], [0.0, 0.0, 18.47], [-11.05, 4.69, 18.47], [-13.26, 3.13, 18.47], [-11.05, 3.13, 20.68], [-13.26, 1.56, 20.68], [-11.05, 0.0, 20.68], [-0.01, 6.24, 22.89], [-11.05, 4.69, 22.88], [-0.01, 3.12, 22.92], [-11.02, 3.27, 25.19], [-13.26, 1.56, 25.09], [-11.05, 0.14, 25.08], [-13.09, 6.2, 27.54], [-11.14, 3.78, 28.21], [-0.02, 3.12, 27.1], [-11.43, 0.66, 40.73], [-0.16, 1.28, 39.86], [-12.76, 0.03, 38.17], [-1.49, 0.66, 37.3], [-11.44, 0.65, 35.59], [-0.16, 1.28, 34.73], [-12.76, 0.02, 33.01], [-1.5, 0.65, 32.15], [-0.85, 5.63, 30.47], [-0.16, 1.18, 29.65], [-4.8, 0.66, 40.73], [-6.79, 1.28, 39.86], [-6.13, 0.03, 38.17], [-8.12, 0.66, 37.3], [-4.8, 0.65, 35.59], [-6.79, 1.28, 34.73], [-6.13, 0.03, 33.04], [-8.13, 0.67, 32.18], [-7.43, 5.69, 30.47], [-6.77, 1.29, 29.78], [-2.15, 1.91, 40.73], [-4.14, 2.53, 39.86], [-3.48, 1.28, 38.17], [-5.47, 1.91, 37.3], [-2.15, 1.9, 35.59], [-4.14, 2.53, 34.73], [-3.47, 1.27, 33.03], [-5.47, 1.9, 32.22], [-4.84, 0.65, 30.5], [-4.17, 2.5, 29.79], [-12.76, 3.16, 40.73], [-1.49, 3.78, 39.86], [-0.82, 2.53, 38.17], [-2.81, 3.16, 37.3], [-12.76, 3.16, 35.59], [-1.49, 3.78, 34.73], [-0.83, 2.52, 33.01], [-2.81, 3.14, 32.17], [-2.16, 1.88, 30.41], [-1.52, 3.78, 29.76], [-8.78, 1.91, 40.73], [-10.77, 2.53, 39.86], [-10.11, 1.28, 38.17], [-12.1, 1.91, 37.3], [-8.78, 1.9, 35.59], [-10.77, 2.53, 34.73], [-10.11, 1.28, 33.01], [-12.11, 1.9, 32.14], [-11.43, 0.66, 30.42], [-10.79, 2.56, 29.75], [-6.13, 3.16, 40.73], [-8.12, 3.78, 39.86], [-7.46, 2.53, 38.17], [-9.45, 3.16, 37.3], [-6.13, 3.16, 35.59], [-8.12, 3.78, 34.73], [-7.46, 2.53, 33.03], [-9.43, 3.16, 32.16], [-8.75, 1.92, 30.38], [-8.02, 3.84, 29.76], [-3.48, 4.41, 40.73], [-5.46, 5.03, 39.86], [-4.8, 3.78, 38.17], [-6.79, 4.41, 37.3], [-3.48, 4.41, 35.59], [-5.46, 5.03, 34.73], [-4.8, 3.78, 33.04], [-6.78, 4.41, 32.19], [-6.14, 3.14, 30.49], [-5.48, 5.04, 29.59], [-0.82, 5.66, 40.73], [-2.81, 0.03, 39.86], [-2.15, 5.03, 38.17], [-4.14, 5.66, 37.3], [-0.83, 5.66, 35.59], [-2.81, 0.03, 34.73], [-2.15, 5.02, 33.02], [-4.15, 5.65, 32.17], [-3.48, 4.4, 30.44], [-2.89, 0.04, 29.62], [-10.11, 4.41, 40.73], [-12.1, 5.03, 39.86], [-11.43, 3.78, 38.17], [-0.16, 4.41, 37.3], [-10.11, 4.41, 35.59], [-12.1, 5.03, 34.73], [-11.43, 3.78, 33.01], [-0.15, 4.39, 32.14], [-12.75, 3.13, 30.37], [-12.07, 5.04, 29.58], [-7.45, 5.66, 40.73], [-9.44, 0.03, 39.86], [-8.78, 5.03, 38.17], [-10.77, 5.66, 37.3], [-7.46, 5.66, 35.59], [-9.44, 0.03, 34.73], [-8.78, 5.03, 33.03], [-10.77, 5.66, 32.15], [-10.08, 4.41, 30.45], [-9.43, 0.04, 29.69]], "relaxed_positions_A": [[-6.63, 3.18, 7.33], [-8.84, 1.49, 7.53], [-6.63, 0.06, 7.27], [-8.84, 0.0, 9.6], [-6.63, 4.66, 9.6], [-8.84, 3.14, 9.58], [-6.63, 3.13, 11.84], [-8.84, 1.56, 11.84], [-6.63, 0.0, 11.84], [-8.84, 6.25, 14.05], [-6.63, 4.69, 14.05], [-8.84, 3.13, 14.05], [-6.63, 3.13, 16.26], [-8.84, 1.56, 16.26], [-6.63, 0.0, 16.26], [-8.84, 0.0, 18.47], [-6.63, 4.69, 18.47], [-8.84, 3.13, 18.47], [-6.63, 3.13, 20.68], [-8.84, 1.56, 20.68], [-6.63, 0.0, 20.68], [-8.81, 6.22, 22.87], [-6.61, 4.67, 22.91], [-8.83, 3.1, 22.87], [-6.65, 3.1, 25.11], [-8.83, 1.52, 25.04], [-6.65, -0.03, 25.23], [-9.08, 6.04, 27.33], [-6.59, 4.55, 27.36], [-8.83, 2.95, 27.18], [-2.21, 3.18, 7.33], [-4.42, 1.49, 7.53], [-2.21, 0.06, 7.27], [-4.42, 0.0, 9.6], [-2.21, 4.66, 9.6], [-4.42, 3.14, 9.58], [-2.21, 3.13, 11.84], [-4.42, 1.56, 11.84], [-2.21, 0.0, 11.84], [-4.42, 6.25, 14.05], [-2.21, 4.69, 14.05], [-4.42, 3.13, 14.05], [-2.21, 3.13, 16.26], [-4.42, 1.56, 16.26], [-2.21, 0.0, 16.26], [-4.42, 0.0, 18.47], [-2.21, 4.69, 18.47], [-4.42, 3.13, 18.47], [-2.21, 3.13, 20.68], [-4.42, 1.56, 20.68], [-2.21, 0.0, 20.68], [-4.43, 6.25, 22.95], [-2.23, 4.68, 22.9], [-4.43, 3.12, 22.9], [-2.23, 3.1, 25.07], [-4.41, 1.51, 25.22], [-2.16, -0.03, 25.16], [-4.26, 6.13, 27.46], [-2.12, 4.4, 27.64], [-4.41, 3.13, 27.3], [-11.05, 3.18, 7.33], [-0.0, 1.49, 7.53], [-11.05, 0.06, 7.27], [-13.26, 0.0, 9.6], [-11.05, 4.66, 9.6], [-0.0, 3.14, 9.58], [-11.05, 3.13, 11.84], [0.0, 1.56, 11.84], [-11.05, 0.0, 11.84], [-13.26, 6.25, 14.05], [-11.05, 4.69, 14.05], [0.0, 3.13, 14.05], [-11.05, 3.13, 16.26], [0.0, 1.56, 16.26], [-11.05, 0.0, 16.26], [0.0, 0.0, 18.47], [-11.05, 4.69, 18.47], [-13.26, 3.13, 18.47], [-11.05, 3.13, 20.68], [-13.26, 1.56, 20.68], [-11.05, 0.0, 20.68], [-0.02, 6.21, 22.84], [-11.05, 4.68, 22.83], [-0.0, 3.1, 22.86], [-11.01, 3.24, 25.09], [-13.27, 1.54, 24.96], [-11.06, 0.12, 24.96], [-13.01, 6.24, 27.4], [-11.17, 3.88, 27.97], [-0.02, 3.12, 26.95], [-11.54, 0.9, 40.49], [-0.27, 1.53, 39.62], [-12.87, 0.28, 37.94], [-1.6, 0.9, 37.07], [-11.55, 0.9, 35.36], [-0.27, 1.53, 34.5], [-12.87, 0.27, 32.78], [-1.61, 0.9, 31.91], [-0.97, 5.87, 30.22], [-0.26, 1.42, 29.45], [-4.91, 0.9, 40.49], [-6.9, 1.53, 39.62], [-6.24, 0.28, 37.94], [-8.23, 0.9, 37.07], [-4.91, 0.9, 35.36], [-6.9, 1.53, 34.5], [-6.24, 0.29, 32.81], [-8.23, 0.92, 31.93], [-7.54, 5.93, 30.25], [-6.87, 1.54, 29.56], [-2.26, 2.15, 40.49], [-4.25, 2.78, 39.62], [-3.59, 1.53, 37.94], [-5.58, 2.15, 37.07], [-2.26, 2.15, 35.36], [-4.25, 2.78, 34.5], [-3.58, 1.53, 32.79], [-5.58, 2.17, 31.96], [-4.95, 0.92, 30.29], [-4.27, 2.75, 29.47], [-12.87, 3.41, 40.49], [-1.6, 4.03, 39.62], [-0.93, 2.78, 37.94], [-2.93, 3.4, 37.07], [-12.87, 3.4, 35.36], [-1.6, 4.03, 34.5], [-0.94, 2.77, 32.77], [-2.92, 3.39, 31.91], [-2.25, 2.13, 30.17], [-1.66, 4.05, 29.48], [-8.89, 2.15, 40.49], [-10.88, 2.78, 39.62], [-10.22, 1.53, 37.94], [-12.21, 2.15, 37.07], [-8.89, 2.15, 35.36], [-10.88, 2.78, 34.5], [-10.22, 1.53, 32.78], [-12.22, 2.15, 31.92], [-11.53, 0.9, 30.22], [-10.89, 2.78, 29.59], [-6.24, 3.41, 40.49], [-8.23, 4.03, 39.62], [-7.57, 2.78, 37.94], [-9.56, 3.4, 37.07], [-6.24, 3.4, 35.36], [-8.23, 4.03, 34.5], [-7.56, 2.79, 32.79], [-9.55, 3.41, 31.94], [-8.86, 2.16, 30.14], [-8.2, 4.11, 29.6], [-3.59, 4.66, 40.49], [-5.58, 5.28, 39.62], [-4.91, 4.03, 37.94], [-6.9, 4.66, 37.07], [-3.59, 4.65, 35.36], [-5.57, 5.28, 34.5], [-4.91, 4.03, 32.79], [-6.89, 4.66, 31.94], [-6.26, 3.43, 30.18], [-5.55, 5.34, 29.41], [-0.93, 5.91, 40.49], [-2.92, 0.28, 39.62], [-2.26, 5.28, 37.94], [-4.25, 5.91, 37.07], [-0.94, 5.9, 35.36], [-2.92, 0.28, 34.5], [-2.26, 5.27, 32.78], [-4.25, 5.9, 31.94], [-3.59, 4.66, 30.22], [-3.03, 0.31, 29.48], [-10.22, 4.66, 40.49], [-12.21, 5.28, 39.62], [-11.54, 4.03, 37.94], [-0.27, 4.66, 37.07], [-10.22, 4.65, 35.36], [-12.21, 5.28, 34.5], [-11.55, 4.02, 32.78], [-0.26, 4.64, 31.89], [-12.86, 3.38, 30.15], [-12.16, 5.26, 29.37], [-7.56, 5.91, 40.49], [-9.55, 0.28, 39.62], [-8.89, 5.28, 37.94], [-10.88, 5.91, 37.07], [-7.57, 5.9, 35.36], [-9.55, 0.28, 34.5], [-8.88, 5.29, 32.8], [-10.88, 5.91, 31.92], [-10.19, 4.65, 30.25], [-9.53, 0.28, 29.48]], "largest_force_eV_per_A": 0.076}, "notes_on_the_results": {"known_limit": "Against measurements of liquid metals on crystals with a gap, this method's works of separation did worse than predicting no change. They are those of ideal, clean faces, and can be many times the measured ones, above all on diamond, SiC and nitrides. Where our DFT code holds a lanthanide's 4f shell in the core, it uses pslibrary's PAW files with an added f projector. That projector was set by agreement with VASP, so a repeat in VASP isn't wholly independent. "}, "run_times": ["structure search with the learned potential PET-MAD and D3 (190 atoms): 334 s on 16 vCPUs (AMD EPYC).", "r²SCAN+rVV10 potentials and edges of a bulk crystal in our DFT code (3 atoms): 5 s on 16 vCPUs (AMD EPYC).", "HSE06 band edges of a bulk crystal in our DFT code (3 atoms): 26 s on 16 vCPUs (AMD EPYC).", "r²SCAN+rVV10 relaxation of a slab in our DFT code, 4 runs (90 to 190 atoms): 39 to 3,904 s each on 16 vCPUs (AMD EPYC, Intel Xeon).", "r²SCAN+rVV10 single point of a slab in our DFT code (190 atoms): 451 s on 60 vCPUs (Intel Xeon).", "r²SCAN+rVV10 single point of a slab in our DFT code, 2 runs (90 to 100 atoms): 66 to 309 s each on 16 vCPUs (Intel Xeon)."]}